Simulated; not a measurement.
{"property": "nucleation of a metal on a surface: a small cluster, flat against heaped", "metal": "Ru", "atoms": 4, "substrate": "bare α-Al₂O₃(0001)", "series": ["Ru clusters on bare α-Al₂O₃(0001), by the number of atoms", "Clusters of 4 atoms on bare α-Al₂O₃(0001), by the metal", "Clusters of 4 Ru atoms, by the substrate"], "slab": "The slab was cut from the bulk crystal, with 4 Al–O₃–Al layers, of which the lowest is held. Its back is bare and relaxed. Its cell has 140 atoms.", "method": "Plane-wave PAW DFT, with a dipole correction, a 2×2 k-mesh and 0.03 eV of Gaussian smearing, from which the energies are extrapolated to none. r²SCAN+rVV10 (cutoff 570 eV) chose the structures. PBEsol (510 eV) and rev-vdW-DF2 (510 eV) relaxed those again wherever they give a value, with no wider search. All are on r²SCAN+rVV10's lattice. HSE06+D3(BJ) (510 eV) gives single points on r²SCAN+rVV10's structures. In the DFT code each final energy had a search for lower electronic states with collinear spins, which doesn't try every magnetic order. There is no spin–orbit, zero-point or thermal term, and no vibrations were calculated. The free atom is in each method's lowest state, which needn't be the real atom's.", "search": "The learned potentials PET-MAD-S v1.6.0 and PET-OMat-S v1.0.0 (with D3) and a third one relaxed 450 random, grown and altered starts, and any that split or came within 4.3 Å of its periodic image was dropped. r²SCAN+rVV10 at 450 eV on a 1×1 k-mesh shifted off Γ began to relax 19 of their low structures, and went on with 8, of which 2 had the full settings. A potential also chose some of the relaxations' steps, but every structure here ends on DFT's own forces (at most 0.06 eV/Å, or 0.08 in the other relaxed methods).", "definitions": "A cluster is heaped if an atom sits on top of others, or stands over 1.2 Å above one and clearly further from the slab, so an upright one counts. Any other is called flat, and can be tilted, puckered or even three-dimensional. Either may be a saddle. One under which a bond of the slab has parted counts apart, as reacted. Reactions, alloying and defects weren't searched for. But for their difference, the energies are of the lower of flat and heaped, and a positive binding is a gain.", "known_errors": "This method missed our own marks against measurements. In r²SCAN+rVV10, dimers' binding on metals had a median error of 47% (0.09 eV; always guessing the measured median gives 34%), too strong in 6 of 14, with the right sign in 10 of 11 changes over 0.1 eV. Lone atoms' binding, nearly all on metals, had a median error of 26% (0.53 eV; always guessing the measured median gives 15%), too strong in 21 of 26, with the right sign in 48 of 62 changes over 0.1 eV. Whether the flat cluster of six is the lower gave the observed wetting in 50 of 59 pairs, and wrongly said 'wets' in 9 and 'does not wet' in 0, while guessing that metals alone are wetted gets 50. No nitride, silica or passivated face was among these. A search of twice the effort from another seed, on 25 random pairs of this sort, ended over 0.1 eV lower for 8 of 129 structures and as much higher for 1 (by at most 1.2 eV, or 11% of that one's binding against free atoms). It found 6 forms that the first hadn't, and missed 3. With a denser mesh (and a metal one layer thicker) or a wider sheet, the binding per atom of 12 clusters of four against free atoms moved by at most 0.09 eV (2%). Heaped less flat moved by at most 0.11 eV (10% of its mean size), but for one case whose new search missed the lowest heap, by 2.0 eV.", "doubts": ["Some of these results are doubtful; see the notes after them."], "note": "Its flat form's atoms differ in height by 1.4 Å, so that form isn't a level layer.", "energies_eV": {"heaped less flat, for the whole cluster (positive if flat is lower)": {"r²SCAN+rVV10": 0.62, "PBEsol": 1.15, "rev-vdW-DF2": 0.98, "HSE06+D3(BJ)": 0.96}, "binding per atom, against lone adatoms": {"r²SCAN+rVV10": 2.06, "PBEsol": 2.53, "rev-vdW-DF2": 2.28, "HSE06+D3(BJ)": 1.76}, "binding of the last atom, against a lone adatom": {"r²SCAN+rVV10": 3.14, "PBEsol": 3.95, "rev-vdW-DF2": 3.56}, "energy per atom over the bulk metal": {"r²SCAN+rVV10": 2.76, "PBEsol": 3.03, "rev-vdW-DF2": 2.84}, "binding per atom, against free atoms": {"r²SCAN+rVV10": 3.91, "PBEsol": 4.74, "rev-vdW-DF2": 4.32, "HSE06+D3(BJ)": 3.4}, "binding against two clusters, of 2 and 2 atoms": {"r²SCAN+rVV10": 3.45, "PBEsol": 3.59, "rev-vdW-DF2": 3.19, "HSE06+D3(BJ)": 3.22}}, "agreement_on_the_sign": {"heaped less flat, for the whole cluster (positive if flat is lower)": "all 4 methods agree", "binding per atom, against lone adatoms": "all 4 methods agree"}, "structures_in_r²SCAN+rVV10": {"surface_cell_ang": [[12.58, 0.0], [-6.29, 10.89]], "flat": {"shape": "three-dimensional", "raised_atoms": 0, "distances_between_neighbours_ang": [2.29, 2.31, 2.48, 2.48, 2.76, 2.94], "each_atom's_nearest_in_the_slab_ang": ["Al 2.55", "O 2.23, O 2.26, O 2.36", "O 2.30, O 2.35", "Al 2.55"], "heights_over_the_clean_slab's_highest_atom_but_H_ang": [2.86, 1.52, 1.73, 2.95], "largest_move_of_a_slab_atom_but_H_ang": 0.58, "bader_charge_e": -0.11, "atoms'_Hirshfeld_moments_muB": [1.7, 2.1, 2.2, 1.8], "moment_of_the_cell_muB": 8.0, "highest_filled_and_lowest_empty_level_on_the_mesh_from_the_vacuum_eV": [-4.04, -3.28], "binding_within_the_cluster_lifted_off_and_frozen_eV": 9.75, "binding_of_that_frozen_cluster_to_the_slab_eV": 5.87, "distance_to_its_periodic_image_ang": 9.8, "atoms_from_its_middle_ang": ["Ru -1.44 0.40 0.59", "Ru -0.50 -1.24 -0.75", "Ru 0.57 1.30 -0.53", "Ru 1.37 -0.46 0.69"], "nearest_slab_atoms_ang": ["O 0.75 -1.94 -2.45", "O -0.98 -0.01 -2.59", "O 1.71 0.68 -2.43", "O -0.11 2.59 -2.37", "O -1.79 -2.37 -2.36", "Al -2.43 0.64 -1.74", "Al 2.06 -0.93 -1.72", "Al 0.22 1.09 -3.37", "Al -0.65 -1.44 -3.72", "O 2.66 3.13 -2.44", "Al -1.56 -4.06 -2.29"]}, "heaped": {"shape": "three-dimensional", "raised_atoms": 1, "distances_between_neighbours_ang": [2.4, 2.41, 2.42, 2.48, 2.57, 2.59], "each_atom's_nearest_in_the_slab_ang": ["O 4.33", "O 2.11", "O 2.17", "O 2.18"], "heights_over_the_clean_slab's_highest_atom_but_H_ang": [3.8, 1.81, 1.87, 1.9], "largest_move_of_a_slab_atom_but_H_ang": 0.4, "bader_charge_e": 0.0, "atoms'_Hirshfeld_moments_muB": [2.0, 1.7, 2.5, 1.8], "moment_of_the_cell_muB": 8.0, "highest_filled_and_lowest_empty_level_on_the_mesh_from_the_vacuum_eV": [-4.36, -3.71], "binding_within_the_cluster_lifted_off_and_frozen_eV": 10.18, "binding_of_that_frozen_cluster_to_the_slab_eV": 4.82, "distance_to_its_periodic_image_ang": 10.3, "atoms_from_its_middle_ang": ["Ru -0.02 0.04 1.45", "Ru -0.72 1.21 -0.53", "Ru -0.70 -1.36 -0.47", "Ru 1.44 0.10 -0.45"], "nearest_slab_atoms_ang": ["O -0.34 1.57 -2.58", "O -1.10 -1.07 -2.59", "O 1.55 -0.39 -2.56", "Al 0.96 2.62 -1.95", "Al -2.67 -0.49 -1.97", "Al 1.81 -2.05 -1.98", "O 0.53 -3.07 -2.50", "O -2.90 1.14 -2.49", "O 2.47 2.03 -2.52", "O -2.02 -3.47 -2.47", "Al 0.03 0.03 -3.49", "O -1.98 3.56 -2.47", "O 4.09 0.01 -2.46"]}}, "states_in_HSE06+D3(BJ)": {"flat": {"moment_of_the_cell_muB": 8.0, "highest_filled_and_lowest_empty_level_on_the_mesh_from_the_vacuum_eV": [-4.34, -2.71]}, "heaped": {"moment_of_the_cell_muB": 8.0, "highest_filled_and_lowest_empty_level_on_the_mesh_from_the_vacuum_eV": [-4.74, -3.33]}, "clean slab": {"band_edges_from_the_vacuum_on_a_3x3_mesh_through_Gamma_eV": [-7.36, -1.19]}, "D3's_part_of_heaped_less_flat_which_can_jump_with_coordination_eV": 0.16}, "lone_adatom": {"binding_against_the_free_atom_eV": {"r²SCAN+rVV10": 1.84, "PBEsol": 2.2, "rev-vdW-DF2": 2.04, "HSE06+D3(BJ)": 1.65}, "in_r²SCAN+rVV10": {"each_atom's_nearest_in_the_slab_ang": ["O 2.20, O 2.38"], "heights_over_the_clean_slab's_highest_atom_but_H_ang": [1.67], "largest_move_of_a_slab_atom_but_H_ang": 0.42, "bader_charge_e": 0.02, "atoms'_Hirshfeld_moments_muB": [3.6], "moment_of_the_cell_muB": 4.0, "highest_filled_and_lowest_empty_level_on_the_mesh_from_the_vacuum_eV": [-4.39, -3.46]}}, "free_atom's_unpaired_electrons": {"r²SCAN+rVV10": 4.0, "PBEsol": 4.0, "rev-vdW-DF2": 4.0, "HSE06+D3(BJ)": 4.0}, "bulk_metal_cohesive_energy_eV": {"r²SCAN+rVV10": 6.67, "PBEsol": 7.77, "rev-vdW-DF2": 7.16}, "clean_slab_in_r²SCAN+rVV10": {"band_edges_from_the_vacuum_on_a_3x3_mesh_through_Gamma_eV": [-6.64, -1.28]}, "other_runs": "Those of the lone adatom, the clean slab and the other references are in this pair's record of two atoms, and each smaller cluster's in its own.", "notes_on_the_results": {"doubts": ["The program questioned the state or energy of the flat cluster in HSE06+D3(BJ) (dispersion_reference_change) and the heaped cluster in HSE06+D3(BJ) (dispersion_reference_change)."]}, "run_times": ["relaxations with a learned potential, and not DFT, 5 runs (144 atoms): 1 to 26 s each on one shared H100.", "search for a cluster's structures on the learned potential PET-MAD-S v1.6.0 (144 atoms): 1,490 s on 8 vCPUs (AMD EPYC).", "search for a cluster's structures on the learned potential PET-OMat-S v1.0.0 (144 atoms): 681 s on 8 vCPUs (AMD EPYC).", "r²SCAN+rVV10 points of a first look at a cluster, in the DFT code, 10 runs (144 atoms): 245 to 348 s each on 8 vCPUs (AMD EPYC).", "r²SCAN+rVV10 points of a first look at a cluster (first steps chosen on PET-MAD-S v1.6.0, corrected to them), in the DFT code, 5 runs (144 atoms): 217 to 436 s each on 8 vCPUs (AMD EPYC).", "r²SCAN+rVV10 points of a first look at a cluster (first steps chosen on PET-OMat-S v1.0.0, corrected to them), in the DFT code, 4 runs (144 atoms): 251 to 321 s each on 8 vCPUs (AMD EPYC).", "r²SCAN+rVV10 points that relax a cluster (first steps chosen on PET-OMat-S v1.0.0, corrected to them), in the DFT code, 4 runs (144 atoms): 217 to 413 s each on 8 vCPUs (AMD EPYC).", "r²SCAN+rVV10 points that relax a cluster (first steps chosen on PET-MAD-S v1.6.0, corrected to them), in the DFT code, 3 runs (144 atoms): 174 to 1,016 s each on 8 vCPUs (AMD EPYC).", "r²SCAN+rVV10 points that relax a cluster, in the DFT code (144 atoms): 200 s on 8 vCPUs (AMD EPYC).", "r²SCAN+rVV10 points that relax a cluster, with the search for lower states (first steps chosen on PET-OMat-S v1.0.0, corrected to them), in the DFT code (144 atoms): 978 s on 16 vCPUs (AMD EPYC).", "r²SCAN+rVV10 points that relax a cluster, with the search for lower states, in the DFT code (144 atoms): 1,039 s on 16 vCPUs (AMD EPYC).", "PBEsol points that relax a cluster, with the search for lower states (first steps chosen on PET-OMat-S v1.0.0, corrected to them), in the DFT code (144 atoms): 531 s on 16 vCPUs (AMD EPYC).", "PBEsol points that relax a cluster, with the search for lower states, in the DFT code, 2 runs (144 atoms): 348 to 572 s each on 16 vCPUs (AMD EPYC).", "rev-vdW-DF2 points that relax a cluster, with the search for lower states (first steps chosen on PET-OMat-S v1.0.0, corrected to them), in the DFT code (144 atoms): 615 s on 16 vCPUs (AMD EPYC).", "rev-vdW-DF2 points that relax a cluster, with the search for lower states, in the DFT code, 2 runs (144 atoms): 497 to 653 s each on 16 vCPUs (AMD EPYC).", "HSE06+D3(BJ) single point of a cluster on its slab, with the search for lower states, in the DFT code (144 atoms): 187 s on one H200.", "r²SCAN+rVV10 single points of a cluster lifted off its slab, with the search for lower states, in the DFT code, 2 runs (4 atoms): 249 to 441 s each on 8 vCPUs (AMD EPYC).", "HSE06+D3(BJ) single point of a cluster on its slab, with the search for lower states, in the DFT code (144 atoms): 172 s on one H100."]}